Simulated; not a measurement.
{"material": "amorphous As₁₆Te₈₄", "family": "chalcogenide glasses", "design": {"Ge": 0, "As": 16, "Sb": 0, "Si": 0, "Ga": 0, "chalcogens": {"Te": 100}}, "nominal_atomic_percent": {"As": 16, "Te": 84.0}, "method": "One small cell of this glass, which a learned potential quenched from the melt. r²SCAN-D3 in the DFT code relaxed the atoms without spin, in a cell whose volume the potential had set, and HSE06 was run on the result. A gap lies between a cell's highest filled and lowest empty levels at Γ. The gap without tail states leaves about four orbitals per hundred atoms out of each band. The formation energy is from the elements' crystals, with no correction. The quench is many orders of magnitude faster than any real melt's, and the glass has no hydrogen or pores, so a deposited film may be denser or lighter. This composition may crystallise or unmix when it is really melted. In tests r²SCAN-D3 lowered the potential's resting cells by 20 to 75 meV/atom, so the potential's structures are approximate.", "check_against_measurements": "None of these values has been checked against measurements.", "atoms_in_the_cell": {"As": 12, "Te": 65}, "shows_crystalline_order": false, "formation_energy_ev_per_atom": 0.125, "r2scan_gap_ev": 0.32, "r2scan_gap_without_tail_states_ev": 0.704, "hse06_gap_ev": 0.451, "hse06_gap_without_tail_states_ev": 0.937, "relaxation": {"converged": true, "steps": 15, "energy_change_ev": -3.718, "largest_force_left_ev_per_angstrom": 0.054}, "structure_from_the_learned_potential": {"cubic_cell_side_angstrom": 13.865, "positions_angstrom": {"As": [[6.586, 12.82, 9.811], [8.711, 7.362, 9.628], [2.861, 10.157, 5.633], [1.947, 5.688, 3.597], [12.522, 5.647, 11.174], [12.203, 7.715, 8.047], [9.268, 11.352, 4.576], [0.514, 0.028, 1.927], [4.237, 3.581, 12.795], [9.301, 0.135, 7.574], [10.257, 3.754, 0.083], [2.388, 3.295, 0.636]], "Te": [[7.321, 3.098, 10.519], [10.76, 10.24, 1.331], [0.24, 9.485, 11.849], [6.34, 9.201, 5.699], [11.857, 5.771, 2.865], [11.492, 12.77, 6.656], [3.041, 0.45, 10.218], [6.995, 10.587, 3.373], [7.338, 11.871, 13.686], [9.013, 1.428, 13.739], [12.381, 3.318, 12.437], [2.095, 7.511, 7.465], [12.545, 5.1, 8.589], [1.901, 6.759, 1.16], [13.041, 7.297, 0.733], [3.035, 9.71, 12.161], [2.383, 3.651, 10.856], [3.445, 11.547, 7.818], [9.788, 7.618, 13.507], [3.809, 12.014, 3.87], [8.785, 5.16, 12.255], [2.804, 0.63, 0.619], [10.486, 9.03, 4.105], [11.493, 10.849, 8.711], [5.767, 0.681, 2.5], [0.513, 11.248, 1.499], [8.042, 10.758, 7.287], [4.601, 4.089, 6.771], [7.453, 0.992, 4.768], [9.137, 13.328, 10.13], [13.074, 3.258, 2.425], [5.851, 1.241, 8.607], [1.348, 0.233, 4.436], [13.547, 2.428, 5.056], [4.059, 7.191, 4.269], [4.068, 7.594, 9.515], [12.98, 0.696, 9.779], [5.213, 6.903, 1.567], [7.946, 6.558, 2.207], [1.253, 6.173, 11.381], [6.741, 2.783, 1.005], [7.423, 5.278, 4.628], [0.271, 10.658, 5.496], [0.856, 13.841, 12.038], [6.0, 6.17, 8.074], [3.175, 10.762, 0.957], [9.739, 7.621, 7.148], [1.943, 4.73, 7.144], [9.933, 1.862, 3.823], [10.833, 8.452, 10.951], [10.497, 12.814, 2.606], [11.036, 11.481, 12.544], [10.034, 4.502, 5.207], [11.812, 0.105, 13.45], [10.754, 2.278, 8.227], [3.465, 3.602, 3.021], [13.437, 7.934, 5.575], [1.207, 1.107, 8.056], [5.527, 13.378, 12.175], [6.498, 9.341, 12.853], [8.484, 4.005, 8.132], [5.058, 6.088, 12.593], [0.367, 10.629, 9.288], [7.283, 9.616, 10.041], [4.834, 13.419, 6.294]]}}, "structure_relaxed_by_dft": {"cubic_cell_side_angstrom": 13.865, "positions_angstrom": {"As": [[6.451, 12.772, 10.134], [8.765, 7.564, 9.748], [2.924, 10.123, 5.629], [2.01, 5.82, 3.714], [12.464, 5.671, 11.103], [12.14, 7.808, 8.041], [9.619, 10.873, 4.55], [0.506, 13.293, 1.846], [4.052, 3.756, 12.805], [9.084, 0.311, 7.892], [10.252, 3.83, 13.694], [2.12, 3.74, 0.651]], "Te": [[6.958, 3.534, 10.693], [11.34, 10.234, 1.131], [0.698, 9.906, 11.528], [6.297, 9.508, 5.538], [11.724, 5.528, 2.776], [11.341, 13.141, 6.92], [3.258, 0.334, 10.526], [7.387, 10.66, 3.239], [7.736, 11.733, 13.377], [8.829, 1.64, 13.525], [12.286, 3.212, 12.068], [1.663, 7.358, 7.569], [12.375, 5.124, 8.511], [1.823, 6.447, 1.131], [12.798, 6.919, 0.484], [3.519, 9.982, 11.853], [2.225, 3.667, 10.954], [3.674, 11.199, 7.941], [9.961, 7.764, 13.681], [3.88, 11.936, 3.942], [8.396, 5.275, 12.469], [2.446, 0.578, 0.567], [10.652, 8.33, 4.04], [11.611, 10.988, 8.686], [5.938, 0.928, 2.425], [1.068, 10.639, 1.408], [7.807, 11.004, 7.396], [4.379, 3.896, 6.882], [7.13, 1.359, 4.881], [9.055, 13.038, 10.254], [12.923, 3.03, 1.918], [5.757, 1.08, 8.79], [1.554, 13.664, 4.303], [13.039, 2.124, 4.516], [4.341, 7.007, 4.1], [3.928, 7.016, 9.624], [13.316, 1.186, 9.625], [5.462, 6.751, 1.515], [8.03, 7.084, 2.827], [1.165, 6.254, 11.428], [6.787, 3.148, 1.004], [7.482, 4.793, 4.441], [0.365, 11.028, 5.439], [0.833, 0.035, 11.99], [5.556, 6.336, 7.513], [3.706, 10.653, 0.758], [9.641, 7.753, 7.228], [1.623, 4.492, 7.421], [10.15, 1.38, 4.452], [10.659, 8.8, 11.148], [10.667, 12.543, 2.771], [11.554, 11.765, 12.645], [10.079, 4.262, 5.183], [11.621, 0.343, 0.017], [10.416, 2.477, 8.524], [3.069, 3.482, 3.119], [13.35, 8.038, 5.684], [1.646, 1.014, 7.998], [5.829, 13.669, 12.551], [6.617, 9.283, 12.825], [8.23, 4.151, 8.349], [4.664, 6.319, 12.416], [0.645, 10.932, 8.773], [6.991, 9.525, 9.641], [4.907, 13.478, 6.486]]}}, "run_times": ["a learned potential's quench at 0.5 K/ps in LAMMPS, 4 melts to a run, 4 runs (400 atoms): 4,820 to 6,096 s each on 4 vCPUs (AMD EPYC).", "a learned potential's quench of 6 small cells in LAMMPS (77 atoms): 181 s on 4 vCPUs (AMD EPYC).", "r²SCAN-D3 relaxation, 6 runs (77 to 83 atoms): 286 to 780 s each on 16 vCPUs (Intel Xeon).", "r²SCAN-D3 single point, 6 runs (77 to 83 atoms): 12 to 41 s each on 16 vCPUs (Intel Xeon).", "HSE06 single point, 6 runs (77 to 83 atoms): 37 to 104 s each on 16 vCPUs (Intel Xeon)."]}